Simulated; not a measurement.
{"formula": "Mg2ScO2(BO3)", "space_group": "Pbam", "property": "Bader charges", "method": {"name": "r²SCAN, with Bader's analysis of the density", "program": "our DFT code", "known_error": "In our tests on over 100 crystals, our DFT code's and VASP's mean charges of an element differed by 0.01 e in the median, and by about 0.3 e at most, in perchlorates, where our DFT code's match a calculation with all the electrons."}, "notes": ["Sites are numbered by element in the order of the structure's list, and are given only where an element's atoms differ by 0.05 e or more.", "A Bader charge is not an oxidation state: in a salt it's usually smaller, and in an alloy it also counts how the atoms share the space.", "Our own script averages the atoms' charges, and gives any maximum of the density on a bond between two like atoms of a non-metal or metalloid to those atoms.", "The remaining notes are on the crystal's structure and ground state.", "The gap in r²SCAN is typically 20 to 30% too narrow, by our tests."], "values": {"mean_charges_e": {"Mg": 1.76, "Sc": 2.08, "B": 2.41, "O": -1.6}, "charges_of_unlike_sites_e": {"O1": -1.49, "O2": -1.57, "O3": -1.69, "O4": -1.63, "O5": -1.64}, "mean_basin_volumes_Å3": {"Mg": 4.6, "Sc": 8.2, "B": 1.6, "O": 14.2}}, "structure": {"cell": {"a": 9.385, "b": 12.423, "c": 3.089}, "sites": [["Mg", "2a", 0, 0, 0], ["Mg", "2d", 0, 0.5, 0.5], ["Mg", "4g", 0.0048, 0.283, 0], ["Sc", "4h", 0.2379, 0.1184, 0.5], ["B", "4h", 0.2215, 0.8603, 0.5], ["O", "4g", 0.1026, 0.1431, 0], ["O", "4g", 0.1125, 0.5772, 0], ["O", "4h", 0.1312, 0.356, 0.5], ["O", "4h", 0.1437, 0.7651, 0.5], ["O", "4h", 0.148, 0.957, 0.5]], "relaxed_in": "r²SCAN", "starting_structure": "a guess, made by putting other elements into another crystal's structure, and relaxing or resizing it with learned potentials"}, "ground_state": {"method": "r²SCAN", "program": "our DFT code", "energy_above_hull_meV_per_atom": 1, "magnetic_order": "none"}, "run_times": {"this_property": ["Our DFT code, r²SCAN single point with Bader charges (36 atoms, 108 k-points): 17 s on 16 vCPUs (AMD EPYC)."]}}